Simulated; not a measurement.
{"series": "The (111) films of NiSi2 (fluorite) with both faces ending in Si that, as cut, lies 0.78 Å above the next layer, of Ni, with F on the upper face", "what_changes": "the thickness", "about": "These values are gathered from the members' own records, and the series may have further members that aren't given here. A pair of members is compared in the methods that have both. The methods disagree on it if two put it in opposite orders, each by more than any stated margin, and it's otherwise too close to tell if one is within that margin. Signs are counted likewise. A percentage is null where the mean size is within the margin. Agreement between methods doesn't show that they're right.", "quantities": [{"quantity": "the ballistic conductance per area along [10-1], in 1/(fΩ m²)", "methods_and_checks": ["Plane-wave DFT in VASP, for perfect, free-standing cuts through the crystal, relaxed in r²SCAN, and scaled to each other method's lattice. The cover has one atom in each repeat of the bare film, or 8.0 per nm². It's perfectly ordered, so it changes the bands but scatters nothing. Its atoms lie 3.8 Å apart, in rows that are 3.3 Å apart and run at 60° to [10-1] and 30° to [1-21]. Sizes are nominal. The ballistic conductance counts the open channels at 300 K, and isn't a resistivity. It hasn't been checked against measurements."], "members": [{"member": "0.62 nm, of Ni2FSi4", "note": "Of the bare film. It has moments in r²SCAN, unlike the bulk in these runs. r²SCAN tends to overestimate a metal's moments, so they may be too large or spurious. Of the bare film. Only r²SCAN's values are of a state with spin, as the other methods' final runs have none, which is part of their spread. Of the bare film. Of the bare film. In r²SCAN two starts ended in different states of the spins. ", "r²SCAN": 0.714, "PBEsol": 0.714, "RPBE": 0.688}, {"member": "1.24 nm, of Ni4FSi8", "r²SCAN": 0.452, "PBEsol": 0.45, "RPBE": 0.456}], "agreement": {"margin": 0.02, "all methods": {"on_each_member's_sign": {"agree": 2, "disagree": 0}, "on_each_pair's_order": {"agree": 1, "disagree": 0}}, "PBEsol against r²SCAN": {"on_each_member's_sign": {"agree": 2, "disagree": 0}, "on_each_pair's_order": {"agree": 1, "disagree": 0}, "mean_difference": -0.001, "mean_absolute_difference_as_percent_of_the_mean_size": 0.2, "mean_absolute_difference_in_changes_between_members_as_percent_of_their_mean_size": 0.8}, "RPBE against r²SCAN": {"on_each_member's_sign": {"agree": 2, "disagree": 0}, "on_each_pair's_order": {"agree": 1, "disagree": 0}, "mean_difference": -0.011, "mean_absolute_difference_as_percent_of_the_mean_size": 2.6, "mean_absolute_difference_in_changes_between_members_as_percent_of_their_mean_size": 11.5}}}, {"quantity": "the ballistic conductance per area along [1-21], in 1/(fΩ m²)", "methods_and_checks": ["Plane-wave DFT in VASP, for perfect, free-standing cuts through the crystal, relaxed in r²SCAN, and scaled to each other method's lattice. The cover has one atom in each repeat of the bare film, or 8.0 per nm². It's perfectly ordered, so it changes the bands but scatters nothing. Its atoms lie 3.8 Å apart, in rows that are 3.3 Å apart and run at 60° to [10-1] and 30° to [1-21]. Sizes are nominal. The ballistic conductance counts the open channels at 300 K, and isn't a resistivity. It hasn't been checked against measurements."], "members": [{"member": "0.62 nm, of Ni2FSi4", "note": "Of the bare film. It has moments in r²SCAN, unlike the bulk in these runs. r²SCAN tends to overestimate a metal's moments, so they may be too large or spurious. Of the bare film. Only r²SCAN's values are of a state with spin, as the other methods' final runs have none, which is part of their spread. Of the bare film. Of the bare film. In r²SCAN two starts ended in different states of the spins. ", "r²SCAN": 0.719, "PBEsol": 0.721, "RPBE": 0.693}, {"member": "1.24 nm, of Ni4FSi8", "r²SCAN": 0.455, "PBEsol": 0.449, "RPBE": 0.455}], "agreement": {"margin": 0.02, "all methods": {"on_each_member's_sign": {"agree": 2, "disagree": 0}, "on_each_pair's_order": {"agree": 1, "disagree": 0}}, "PBEsol against r²SCAN": {"on_each_member's_sign": {"agree": 2, "disagree": 0}, "on_each_pair's_order": {"agree": 1, "disagree": 0}, "mean_difference": -0.002, "mean_absolute_difference_as_percent_of_the_mean_size": 0.7, "mean_absolute_difference_in_changes_between_members_as_percent_of_their_mean_size": 3.0}, "RPBE against r²SCAN": {"on_each_member's_sign": {"agree": 2, "disagree": 0}, "on_each_pair's_order": {"agree": 1, "disagree": 0}, "mean_difference": -0.013, "mean_absolute_difference_as_percent_of_the_mean_size": 2.2, "mean_absolute_difference_in_changes_between_members_as_percent_of_their_mean_size": 9.8}}}, {"quantity": "the adsorption energy over half a molecule, in eV", "methods_and_checks": ["Plane-wave DFT in VASP, for perfect, free-standing cuts through the crystal, relaxed in r²SCAN, and scaled to each other method's lattice. The cover has one atom in each repeat of the bare film, or 8.0 per nm². It's perfectly ordered, so it changes the bands but scatters nothing. Its atoms lie 3.8 Å apart, in rows that are 3.3 Å apart and run at 60° to [10-1] and 30° to [1-21]. Sizes are nominal. The ballistic conductance counts the open channels at 300 K, and isn't a resistivity. It hasn't been checked against measurements."], "members": [{"member": "0.62 nm, of Ni2FSi4", "note": "Of the bare film. It has moments in r²SCAN, unlike the bulk in these runs. r²SCAN tends to overestimate a metal's moments, so they may be too large or spurious. Of the bare film. Only r²SCAN's values are of a state with spin, as the other methods' final runs have none, which is part of their spread. Of the bare film. Of the bare film. In r²SCAN two starts ended in different states of the spins. ", "r²SCAN": -4.14, "PBEsol": -3.98, "RPBE": -3.79}, {"member": "1.24 nm, of Ni4FSi8", "r²SCAN": -4.2, "PBEsol": -3.99, "RPBE": -3.81}], "agreement": {"margin": 0.03, "all methods": {"on_each_member's_sign": {"agree": 2, "disagree": 0}, "on_each_pair's_order": {"agree": 0, "disagree": 0, "too_close_to_tell": 1}}, "PBEsol against r²SCAN": {"on_each_member's_sign": {"agree": 2, "disagree": 0}, "on_each_pair's_order": {"agree": 0, "disagree": 0, "too_close_to_tell": 1}, "mean_difference": 0.185, "mean_absolute_difference_as_percent_of_the_mean_size": 4.4, "mean_absolute_difference_in_changes_between_members_as_percent_of_their_mean_size": 83.3}, "RPBE against r²SCAN": {"on_each_member's_sign": {"agree": 2, "disagree": 0}, "on_each_pair's_order": {"agree": 0, "disagree": 0, "too_close_to_tell": 1}, "mean_difference": 0.37, "mean_absolute_difference_as_percent_of_the_mean_size": 8.9, "mean_absolute_difference_in_changes_between_members_as_percent_of_their_mean_size": 66.7}}}]}